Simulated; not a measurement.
{"formula": "FrLiTe", "space_group": "P4/nmm", "property": "band gap", "method": {"name": "HSE06, without phonons or spin–orbit coupling, but for the values that name the coupling", "program": "dft", "known_error": "In our tests on 150 semiconductors to which it gave 1 to 4 eV, HSE06 missed the measured gap by 0.3 eV on average, and was up to about 1 eV too narrow in ionic ones."}, "notes": ["The change that spin–orbit coupling makes to the gap is from HSE06 made self-consistent with it.", "In our tests on 16 gaps under 4 eV, HSE06 with the coupling was 0.2 eV narrower than measured on average, and it can be 1 eV narrower in an ionic crystal.", "The remaining notes are on the crystal's structure and ground state.", "Nearly all the compounds of Fr from which the hull is built are copies of like elements' compounds, so a missing competing phase is likelier than usual."], "structure": {"origin_choice": 2, "cell": {"a": 5.036, "c": 8.423}, "sites": [["Fr", "2c", 0.25, 0.25, 0.3466], ["Li", "2a", 0.75, 0.25, 0], ["Te", "2c", 0.25, 0.25, 0.8303]], "relaxed_in": "r²SCAN+rVV10", "starting_structure": "a guess, made by putting other elements into another crystal's structure, with its cell estimated from like compounds, by learned potentials and a fit to DFT's volumes"}, "values": {"band_gap_eV": 2.66, "gap_type": "indirect", "valence_top_at": "Z", "conduction_bottom_at": "Γ", "least_direct_gap_eV": 2.75, "least_direct_gap_at": "Γ", "band_gap_with_spin_orbit_eV": 2.33, "least_direct_gap_with_spin_orbit_eV": 2.44}, "ground_state": {"method": "r²SCAN+rVV10", "program": "dft", "energy_above_hull_meV_per_atom": 0, "band_gap_eV": 2.39, "band_gap_with_spin_orbit_eV": 2.12, "magnetic_order": "none"}, "run_times": {"this_property": ["HSE06 single point with band energies, 2 runs (6 atoms): 13 s (18 k-points, bands at 1 k-point) and 18 s (75 k-points, bands at 4 k-points) on 16 vCPUs (Intel Xeon).", "HSE06+SOC single point with band energies (6 atoms, 18 k-points, bands at 1 k-point): 3.2 min on 32 vCPUs (Intel Xeon).", "Together these used 1.8 vCPU-hours."]}}